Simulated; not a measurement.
{"material": "P6₃/mmc Mg(10-10) on I-42d CuBS₂(101)", "family": "metals on semiconductors and insulators", "design": {"substrate": "CuBS2", "film": "Mg", "fit": 1}, "method": "One abrupt interface between two stoichiometric slabs in vacuum, at 0 K, with the film strained to the substrate. Indices are on the axes of each space group's standard setting. Each crystal was relaxed beforehand in r²SCAN+rVV10 in VASP. The learned potential PET-MAD ranked its faces and endings, and with D3 chose the arrangement, and but for magnetic metals and some other magnets set the film's thinning and inner displacements and each slab's far face, which DFT holds as they are. r²SCAN+rVV10 in our DFT code (PAW, 480 eV, dipole correction) relaxed up to 6 Å on each side of the interface, and the same atoms of each slab alone, for up to three pairs of endings. The values are those of the pair with the highest work of separation less the cost of its two cuts, which is the potential's less what the bare slabs gain in DFT. Band edges are those of the unstrained bulk crystals in HSE06, plus any spin–orbit shift from r²SCAN in VASP, lined up by the atoms' potentials in each slab's middle, and followed to the interface along any field there.", "check_against_measurements": {"summary": "The barriers were compared with published measurements on 249 pairs, whatever face was measured and with a pair's two barriers related by its measured gap, and were 0.45 eV off for electrons and 0.53 for holes (root mean square), with the largest misses on wide gaps. Their differences between two substrates under one metal beat predicting none, though for electrons only narrowly without the gaps of over 5 eV, but those between two metals on one substrate didn't: they were 0.44 eV off against 0.38, though 70% of those measured at 0.2 eV or more had the right sign. The works were compared with those of 62 pairs, mostly from liquid drops on ceramics or glass and then raised by 28% (the median by which the solid metals' calculated surface energies exceed their liquids' measured surface tensions), and were 0.76 J/m² too high on average, most of all on nitrides, SiC and diamond, and their differences were worse than predicting none (1.04 against 0.54 J/m²). The dipole is unchecked. Where two metals' barriers were calculated to differ by 0.65 eV or more, the measured difference was typically a third of that, so a ranking of metals is the calculation's, and may not hold in real contacts. The 25 electron barriers that were calculated at 0.6 eV or less, with 1.5 eV or more for holes, were 0.5 eV too low on average. About a fifth of the library was added after this comparison: most of its magnets, ordered alloys and semimetals, every crystal of over 24 atoms, and those with Pr, Nd or a noble gas. Eleven electron barriers with those metals, seven of them Cr's, were then 0.77 eV off, or 0.43 without Cr on BN, which was 2.2 eV too low. Three more were stopped unfinished.", "properties": {"electron barrier": {"bar": "missed, with an error in a change of substrate of 0.63 eV, against a bar of 0.40 and 1.31 for predicting no change", "least_change_taken_as_resolved": "0.65 eV"}, "hole barrier": {"bar": "missed, with an error in a change of substrate of 0.80 eV, against a bar of 0.40 and 1.71 for predicting no change", "least_change_taken_as_resolved": "0.8 eV"}}, "failed": {"a barrier's change between two metals on one substrate": "an error of 0.44 eV, against a bar of 0.40 and 0.38 for predicting no change", "work of separation": "an error in a change of 1.04 J/m², against a bar of 0.45 and 0.54 for predicting no change"}}, "known_limit": "Against measurements of liquid metals on crystals with a gap, this method's works of separation did worse than predicting no change. They are those of ideal, clean faces, and can be many times the measured ones, above all on diamond, SiC and nitrides. Our DFT code often warns that a k-mesh, which is shifted off Γ, lacks the crystal's symmetry. For 107 bulk crystals with that warning, the HSE06 gaps were within 0.1 eV of VASP's. Its effect on the slabs is untested.", "warnings": ["Nothing tests how far the two crystals would react in time, or whether this interface could be grown. Other faces, endings or oxygen contents can give very different values."], "substrate": {"formula": "CuBS2", "space_group": "I-42d", "lattice_lengths_A": [4.974, 4.974, 9.012], "face": "(101)", "cells_in_the_ending": 1, "outer_planes_before_relaxing": "Cu, S at 0.5 Å, Cu at 1.1 Å, S at 1.9 Å", "on_the_relaxed_bare_face": "each element's outermost atom lies at a depth of 0.0 Å for S, 0.1 Å for Cu and 1.8 Å for B", "hse06_gap_eV": 2.74, "r2scan_rvv10_gap_without_spin_orbit_coupling_eV": 1.91, "spin_orbit_coupling_included": true, "bare_ionisation_energy_eV": 5.6, "bare_electron_affinity_eV": 2.87}, "film": {"formula": "Mg", "space_group": "P6_3/mmc", "lattice_lengths_A": [3.142, 3.142, 5.236], "face": "(10-10)", "cells_in_the_ending": 1, "outer_planes_before_relaxing": "Mg, Mg at 0.9 Å, Mg at 2.7 Å", "note": "The lattice lengths are the unstrained crystal's, and the bare levels the strained film's.", "bare_work_function_eV": 3.69}, "fit": "8 cells of Mg(10-10) on 5 of CuBS₂(101), with [0001] along [10-1], in 128.0 Å² and 280 atoms; the film is strained by −1.0% and −1.7% in the plane and +0.9% along its normal", "values": {"electron_barrier_eV": 1.38, "hole_barrier_eV": 1.35, "work_of_separation_J_per_m2": 1.34, "shortest_distance_across_A": 2.41, "interface_dipole_eV": -0.56}, "standard_errors": {}, "definitions": {"electron_barrier_eV": "The substrate's conduction edge less the Fermi level.", "hole_barrier_eV": "The Fermi level less the substrate's valence edge.", "work_of_separation_J_per_m2": "The energy to part the interface into two relaxed slabs, with the film still strained.", "shortest_distance_across_A": "The shortest distance between an atom of the substrate and one of the film.", "interface_dipole_eV": "How far joining raises the film's levels against the substrate's, from where a common vacuum level puts them."}, "search": ["the learned potential PET-MAD, with D3's dispersion, relaxed 32 placings of 2 pairs of endings, and has a work of separation of 1.45 J/m² for this one", "CuBS₂ ends, before relaxing and in one cell of its face, in Cu, S at 0.5 Å, Cu at 1.1 Å, S at 1.9 Å", "Mg ends, before relaxing and in one cell of its face, in Mg, Mg at 0.9 Å, Mg at 2.7 Å"], "other_endings": ["in the same DFT with CuBS₂ ending in S, B at 0.3 Å, S at 0.9 Å, B at 1.4 Å, which ranks 0.53 J/m² behind: electron barrier 1.03 eV, hole barrier 1.70 eV, dipole −0.99 eV and work of separation 0.82 J/m², with a bare ionisation energy of 6.38 eV for CuBS₂ and Mg–S nearest across (its joined cell's furthest atom, of Mg, moved 0.44 Å)"], "bonding": "shortest distance across 2.41 Å (Mg–S, the film's atom first); contacts within 1.17 times their covalent radii and 0.7 Å of both atoms' shortest: Mg–S 4.7 per nm² at 2.41–2.65 Å, Mg–Cu 21.1 per nm² at 2.55–3.11 Å", "structure": {"cell_A": [[0.0, 10.294, 0.0], [-12.436, 5.147, 0.0], [0.0, 0.0, 48.0]], "symbols": "S B S B S Cu S Cu S B S B S Cu S Cu S B S B S Cu S Cu S B S B S Cu S Cu S B S B S Cu S Cu S B S B S Cu S Cu S B S B S Cu S Cu S B S B S Cu S Cu S B S B S Cu S Cu S B S B S Cu S Cu S B S B S Cu S Cu S B S B S Cu S Cu S B S B S Cu S Cu S B S B S Cu S Cu S B S B S Cu S Cu S B S B S Cu S Cu S B S B S Cu S Cu S B S B S Cu S Cu S B S B S Cu S Cu S B S B S Cu S Cu S B S B S Cu S Cu S B S B S Cu S Cu S B S B S Cu S Cu S B S B S Cu S Cu S B S B S Cu S Cu Mg Mg Mg Mg Mg Mg Mg Mg Mg Mg Mg Mg Mg Mg Mg Mg Mg Mg Mg Mg Mg Mg Mg Mg Mg Mg Mg Mg Mg Mg Mg Mg Mg Mg Mg Mg Mg Mg Mg Mg Mg Mg Mg Mg Mg Mg Mg Mg Mg Mg Mg Mg Mg Mg Mg Mg Mg Mg Mg Mg Mg Mg Mg Mg Mg Mg Mg Mg Mg Mg Mg Mg Mg Mg Mg Mg Mg Mg Mg Mg", "substrate_atoms": 200, "positions_from_the_learned_potential_A": [[-3.76, 3.15, 6.95], [-4.71, 4.5, 7.76], [-6.48, 11.36, 7.58], [-7.48, 12.86, 8.25], [-6.3, 4.15, 8.59], [-5.04, 11.02, 9.32], [-8.43, 12.53, 9.91], [-4.97, 3.86, 10.4], [-6.22, 10.72, 11.22], [-7.46, 12.17, 11.54], [-6.48, 3.47, 12.07], [-7.46, 5.06, 12.62], [-8.71, 11.66, 12.93], [-4.97, 3.08, 13.7], [-3.47, 4.67, 14.25], [-7.46, 11.4, 14.79], [-6.22, 2.82, 15.57], [-7.46, 4.28, 15.88], [-8.97, 11.02, 16.43], [-4.97, 2.31, 16.97], [-3.73, 3.77, 17.29], [-7.46, 10.63, 18.06], [-5.96, 12.22, 18.6], [-7.46, 3.51, 19.15], [-8.71, 10.37, 19.92], [-4.97, 11.84, 20.24], [-3.99, 3.13, 20.78], [-4.97, 4.72, 21.33], [-6.22, 11.32, 21.64], [-7.46, 13.04, 22.41], [-5.96, 4.34, 22.96], [-5.01, 11.03, 23.5], [-8.69, 12.75, 24.26], [-5.0, 3.93, 24.59], [-6.44, 10.62, 25.2], [-7.43, 12.26, 25.65], [-6.22, 3.44, 26.02], [-9.78, 10.42, 26.53], [-8.3, 11.93, 27.33], [-4.49, 3.7, 27.84], [-1.28, 8.29, 6.95], [-2.22, 9.65, 7.76], [-4.0, 6.21, 7.58], [-5.0, 7.71, 8.25], [-3.81, 9.3, 8.59], [-2.55, 5.88, 9.32], [-5.95, 7.39, 9.91], [-2.48, 9.0, 10.4], [-3.73, 5.57, 11.22], [-4.98, 7.02, 11.54], [-3.99, 8.61, 12.07], [-4.97, 10.2, 12.62], [-6.22, 6.52, 12.93], [-2.49, 8.23, 13.7], [-0.98, 9.82, 14.25], [-4.97, 6.26, 14.79], [-3.73, 7.97, 15.57], [-4.97, 9.43, 15.88], [-6.48, 5.87, 16.43], [-2.49, 7.46, 16.97], [-1.24, 8.92, 17.29], [-4.97, 5.49, 18.06], [-3.47, 7.07, 18.6], [-4.97, 8.66, 19.15], [-6.22, 5.23, 19.92], [-2.49, 6.69, 20.24], [-1.51, 8.28, 20.78], [-2.49, 9.86, 21.33], [-3.73, 6.18, 21.64], [-4.97, 7.89, 22.41], [-3.47, 9.48, 22.96], [-2.52, 5.9, 23.52], [-6.25, 7.59, 24.2], [-2.52, 9.06, 24.58], [-4.01, 5.49, 25.18], [-5.06, 7.07, 25.61], [-3.81, 8.53, 25.95], [-7.68, 4.98, 27.04], [-6.04, 6.78, 27.21], [-2.8, 8.21, 27.96], [-11.22, 8.29, 6.95], [-12.17, 9.65, 7.76], [-1.51, 1.06, 7.58], [-2.51, 2.56, 8.25], [-1.32, 4.15, 8.59], [-0.06, 0.73, 9.32], [-3.46, 2.24, 9.91], [-12.43, 9.0, 10.4], [-1.25, 10.72, 11.22], [-2.49, 1.87, 11.54], [-1.51, 3.47, 12.07], [-2.49, 5.06, 12.62], [-3.73, 11.66, 12.93], [0.0, 3.08, 13.7], [-10.93, 9.82, 14.25], [-2.49, 1.11, 14.79], [-1.24, 2.82, 15.57], [-2.49, 4.28, 15.88], [-3.99, 11.02, 16.43], [0.0, 2.31, 16.97], [-11.19, 8.92, 17.29], [-2.49, 10.63, 18.06], [-0.98, 1.93, 18.6], [-2.49, 3.51, 19.15], [-3.73, 10.37, 19.92], [0.0, 1.54, 20.24], [-11.46, 8.28, 20.78], [0.0, 4.72, 21.33], [-1.24, 1.03, 21.64], [-2.49, 2.74, 22.41], [-0.98, 4.33, 22.98], [-0.04, 0.74, 23.55], [-3.77, 2.48, 24.21], [-0.02, 3.92, 24.6], [-1.58, 10.65, 25.2], [-2.6, 1.96, 25.63], [-1.28, 3.38, 26.0], [-5.04, 10.15, 27.02], [-3.6, 1.7, 27.21], [-0.15, 3.03, 27.97], [-8.74, 13.44, 6.95], [-9.68, 4.5, 7.76], [-11.46, 11.36, 7.58], [-0.02, 7.71, 8.25], [-11.27, 14.45, 8.59], [-10.01, 11.02, 9.32], [-0.97, 7.39, 9.91], [-9.94, 14.15, 10.4], [-11.2, 10.72, 11.22], [-0.0, 7.02, 11.54], [-11.46, 13.76, 12.07], [0.0, 10.2, 12.62], [-1.24, 6.52, 12.93], [-9.95, 13.38, 13.7], [-8.44, 4.67, 14.25], [0.0, 6.26, 14.79], [-11.19, 13.12, 15.57], [0.0, 9.43, 15.88], [-1.51, 5.87, 16.43], [-9.95, 12.61, 16.97], [-8.71, 3.77, 17.29], [0.0, 5.49, 18.06], [-10.93, 12.22, 18.6], [-12.44, 13.81, 19.15], [-1.24, 5.23, 19.92], [-9.95, 11.84, 20.24], [-8.97, 13.42, 20.78], [-9.95, 4.72, 21.33], [-11.19, 11.32, 21.64], [0.0, 7.89, 22.41], [-10.92, 14.63, 22.99], [-10.0, 11.04, 23.56], [-1.26, 7.64, 24.24], [-9.93, 14.21, 24.61], [-11.53, 10.67, 25.22], [-0.09, 7.15, 25.68], [-11.16, 13.69, 26.05], [-2.48, 5.14, 26.82], [-1.06, 6.87, 27.29], [-9.67, 13.63, 27.89], [-6.25, 8.29, 6.95], [-7.19, 9.65, 7.76], [-8.97, 6.21, 7.58], [-9.97, 7.71, 8.25], [-8.78, 9.3, 8.59], [-7.52, 5.88, 9.32], [-10.92, 7.39, 9.91], [-7.45, 9.0, 10.4], [-8.71, 5.57, 11.22], [-9.95, 7.02, 11.54], [-8.97, 8.61, 12.07], [-9.95, 10.2, 12.62], [-11.19, 6.52, 12.93], [-7.46, 8.23, 13.7], [-5.96, 9.82, 14.25], [-9.95, 6.26, 14.79], [-8.71, 7.97, 15.57], [-9.95, 9.43, 15.88], [-11.46, 5.87, 16.43], [-7.46, 7.46, 16.97], [-6.22, 8.92, 17.29], [-9.95, 5.49, 18.06], [-8.44, 7.07, 18.6], [-9.95, 8.66, 19.15], [-11.19, 5.23, 19.92], [-7.46, 6.69, 20.24], [-6.48, 8.28, 20.78], [-7.46, 9.86, 21.33], [-8.71, 6.18, 21.64], [-9.95, 7.89, 22.41], [-8.44, 9.49, 22.97], [-7.53, 5.88, 23.52], [-11.19, 7.63, 24.25], [-7.44, 9.07, 24.58], [-8.96, 5.5, 25.21], [-9.96, 7.14, 25.65], [-8.66, 8.57, 26.01], [-12.25, 5.29, 26.49], [-10.87, 6.85, 27.32], [-7.1, 8.66, 27.82], [-8.01, 13.52, 41.05], [-6.45, 10.94, 40.24], [-6.45, 3.22, 38.34], [-4.89, 10.95, 37.44], [-8.0, 13.52, 35.6], [-6.45, 10.95, 34.67], [-6.46, 3.24, 32.88], [-4.9, 10.84, 31.87], [-8.08, 13.49, 29.98], [-6.53, 10.94, 29.04], [-8.01, 8.37, 41.05], [-6.45, 5.8, 40.24], [-6.45, 8.37, 38.34], [-4.89, 5.8, 37.44], [-8.0, 8.37, 35.6], [-6.45, 5.8, 34.67], [-6.45, 8.38, 32.85], [-4.89, 5.87, 31.91], [-8.02, 8.33, 30.24], [-6.35, 5.47, 29.25], [-11.12, 8.37, 41.05], [-9.56, 5.8, 40.24], [-9.56, 8.37, 38.34], [-8.0, 5.8, 37.44], [-11.11, 8.37, 35.6], [-9.56, 5.8, 34.67], [-9.56, 8.38, 32.87], [-8.0, 5.77, 31.91], [-11.15, 8.27, 30.14], [-9.45, 5.7, 29.03], [-11.12, 13.52, 41.05], [-9.56, 10.94, 40.24], [-9.56, 13.52, 38.34], [-8.0, 10.95, 37.44], [-11.11, 13.52, 35.6], [-9.56, 10.95, 34.67], [-9.56, 13.52, 32.87], [-7.99, 10.99, 31.88], [-11.1, 13.45, 30.13], [-9.6, 10.77, 29.25], [-1.79, 3.22, 41.05], [-0.23, 0.65, 40.24], [-0.23, 3.22, 38.34], [-11.11, 5.8, 37.44], [-1.78, 3.23, 35.6], [-0.23, 0.65, 34.67], [-0.24, 3.2, 32.86], [-11.08, 5.77, 31.88], [-1.86, 3.13, 29.96], [-0.23, 0.5, 29.19], [-1.79, 8.37, 41.05], [-0.23, 5.8, 40.24], [-0.23, 8.37, 38.34], [-11.11, 10.95, 37.44], [-1.78, 8.37, 35.6], [-0.23, 5.8, 34.67], [-0.22, 8.36, 32.87], [-11.12, 10.92, 31.93], [-1.82, 8.26, 30.27], [-0.18, 5.54, 29.12], [-4.9, 3.22, 41.05], [-3.34, 10.94, 40.24], [-3.34, 3.22, 38.34], [-1.79, 10.95, 37.44], [-4.89, 3.23, 35.6], [-3.34, 10.95, 34.67], [-3.34, 3.21, 32.86], [-1.79, 10.94, 31.92], [-4.94, 3.09, 30.29], [-3.27, 10.66, 29.19], [-4.9, 8.37, 41.05], [-3.34, 5.8, 40.24], [-3.34, 8.37, 38.34], [-1.79, 5.8, 37.44], [-4.89, 8.37, 35.6], [-3.34, 5.8, 34.67], [-3.35, 8.37, 32.88], [-1.76, 5.72, 31.9], [-5.03, 8.31, 29.52], [-3.39, 5.72, 29.22]], "relaxed_positions_A": [[-3.76, 3.15, 6.95], [-4.71, 4.5, 7.76], [-6.48, 11.36, 7.58], [-7.48, 12.86, 8.25], [-6.3, 4.15, 8.59], [-5.04, 11.02, 9.32], [-8.43, 12.53, 9.91], [-4.97, 3.86, 10.4], [-6.22, 10.72, 11.22], [-7.46, 12.17, 11.54], [-6.48, 3.47, 12.07], [-7.46, 5.06, 12.62], [-8.71, 11.66, 12.93], [-4.97, 3.08, 13.7], [-3.47, 4.67, 14.25], [-7.46, 11.4, 14.79], [-6.22, 2.82, 15.57], [-7.46, 4.28, 15.88], [-8.97, 11.02, 16.43], [-4.97, 2.31, 16.97], [-3.73, 3.77, 17.29], [-7.46, 10.63, 18.06], [-5.96, 12.22, 18.6], [-7.46, 3.51, 19.15], [-8.71, 10.37, 19.92], [-4.97, 11.84, 20.24], [-3.99, 3.13, 20.78], [-4.97, 4.72, 21.33], [-6.22, 11.32, 21.64], [-7.46, 13.04, 22.41], [-5.96, 4.33, 22.96], [-5.01, 11.02, 23.51], [-8.7, 12.74, 24.23], [-5.0, 3.91, 24.61], [-6.44, 10.61, 25.18], [-7.44, 12.24, 25.61], [-6.23, 3.4, 26.01], [-9.83, 10.37, 26.55], [-8.33, 11.88, 27.28], [-4.23, 3.66, 28.02], [-1.28, 8.29, 6.95], [-2.22, 9.65, 7.76], [-4.0, 6.21, 7.58], [-5.0, 7.71, 8.25], [-3.81, 9.3, 8.59], [-2.55, 5.88, 9.32], [-5.95, 7.39, 9.91], [-2.48, 9.0, 10.4], [-3.73, 5.57, 11.22], [-4.98, 7.02, 11.54], [-3.99, 8.61, 12.07], [-4.97, 10.2, 12.62], [-6.22, 6.52, 12.93], [-2.49, 8.23, 13.7], [-0.98, 9.82, 14.25], [-4.97, 6.26, 14.79], [-3.73, 7.97, 15.57], [-4.97, 9.43, 15.88], [-6.48, 5.87, 16.43], [-2.49, 7.46, 16.97], [-1.24, 8.92, 17.29], [-4.97, 5.49, 18.06], [-3.47, 7.07, 18.6], [-4.97, 8.66, 19.15], [-6.22, 5.23, 19.92], [-2.49, 6.69, 20.24], [-1.51, 8.28, 20.78], [-2.49, 9.86, 21.33], [-3.73, 6.18, 21.64], [-4.97, 7.89, 22.41], [-3.48, 9.47, 22.95], [-2.53, 5.88, 23.53], [-6.25, 7.58, 24.19], [-2.53, 9.04, 24.59], [-3.99, 5.46, 25.19], [-5.06, 7.03, 25.61], [-3.82, 8.52, 25.95], [-7.68, 4.97, 27.04], [-6.06, 6.71, 27.19], [-2.8, 8.18, 27.95], [-11.22, 8.29, 6.95], [-12.17, 9.65, 7.76], [-1.51, 1.06, 7.58], [-2.51, 2.56, 8.25], [-1.32, 4.15, 8.59], [-0.06, 0.73, 9.32], [-3.46, 2.24, 9.91], [-12.43, 9.0, 10.4], [-1.25, 10.72, 11.22], [-2.49, 1.87, 11.54], [-1.51, 3.47, 12.07], [-2.49, 5.06, 12.62], [-3.73, 11.66, 12.93], [0.0, 3.08, 13.7], [-10.93, 9.82, 14.25], [-2.49, 1.11, 14.79], [-1.24, 2.82, 15.57], [-2.49, 4.28, 15.88], [-3.99, 11.02, 16.43], [0.0, 2.31, 16.97], [-11.19, 8.92, 17.29], [-2.49, 10.63, 18.06], [-0.98, 1.93, 18.6], [-2.49, 3.51, 19.15], [-3.73, 10.37, 19.92], [0.0, 1.54, 20.24], [-11.46, 8.28, 20.78], [0.0, 4.72, 21.33], [-1.24, 1.03, 21.64], [-2.49, 2.74, 22.41], [-0.99, 4.33, 22.97], [-0.05, 0.73, 23.56], [-3.77, 2.47, 24.2], [-0.03, 3.9, 24.61], [-1.58, 10.63, 25.18], [-2.61, 1.94, 25.63], [-1.3, 3.37, 26.0], [-5.07, 10.12, 27.06], [-3.63, 1.64, 27.18], [-0.1, 3.07, 27.96], [-8.74, 13.44, 6.95], [-9.68, 4.5, 7.76], [-11.46, 11.36, 7.58], [-0.02, 7.71, 8.25], [-11.27, 14.45, 8.59], [-10.01, 11.02, 9.32], [-0.97, 7.39, 9.91], [-9.94, 14.15, 10.4], [-11.2, 10.72, 11.22], [-0.0, 7.02, 11.54], [-11.46, 13.76, 12.07], [0.0, 10.2, 12.62], [-1.24, 6.52, 12.93], [-9.95, 13.38, 13.7], [-8.44, 4.67, 14.25], [0.0, 6.26, 14.79], [-11.19, 13.12, 15.57], [0.0, 9.43, 15.88], [-1.51, 5.87, 16.43], [-9.95, 12.61, 16.97], [-8.71, 3.77, 17.29], [0.0, 5.49, 18.06], [-10.93, 12.22, 18.6], [-12.44, 13.81, 19.15], [-1.24, 5.23, 19.92], [-9.95, 11.84, 20.24], [-8.97, 13.42, 20.78], [-9.95, 4.72, 21.33], [-11.19, 11.32, 21.64], [0.0, 7.89, 22.41], [-10.93, 14.62, 22.98], [-10.01, 11.03, 23.55], [-1.26, 7.62, 24.23], [-9.93, 14.2, 24.61], [-11.52, 10.65, 25.2], [-0.09, 7.13, 25.67], [-11.14, 13.66, 26.04], [-2.49, 5.1, 26.95], [-1.05, 6.86, 27.26], [-9.61, 13.62, 27.93], [-6.25, 8.29, 6.95], [-7.19, 9.65, 7.76], [-8.97, 6.21, 7.58], [-9.97, 7.71, 8.25], [-8.78, 9.3, 8.59], [-7.52, 5.88, 9.32], [-10.92, 7.39, 9.91], [-7.45, 9.0, 10.4], [-8.71, 5.57, 11.22], [-9.95, 7.02, 11.54], [-8.97, 8.61, 12.07], [-9.95, 10.2, 12.62], [-11.19, 6.52, 12.93], [-7.46, 8.23, 13.7], [-5.96, 9.82, 14.25], [-9.95, 6.26, 14.79], [-8.71, 7.97, 15.57], [-9.95, 9.43, 15.88], [-11.46, 5.87, 16.43], [-7.46, 7.46, 16.97], [-6.22, 8.92, 17.29], [-9.95, 5.49, 18.06], [-8.44, 7.07, 18.6], [-9.95, 8.66, 19.15], [-11.19, 5.23, 19.92], [-7.46, 6.69, 20.24], [-6.48, 8.28, 20.78], [-7.46, 9.86, 21.33], [-8.71, 6.18, 21.64], [-9.95, 7.89, 22.41], [-8.44, 9.48, 22.97], [-7.52, 5.87, 23.52], [-11.2, 7.62, 24.24], [-7.45, 9.06, 24.58], [-8.95, 5.48, 25.19], [-9.97, 7.11, 25.63], [-8.67, 8.54, 26.01], [-12.27, 5.24, 26.49], [-10.89, 6.81, 27.29], [-7.06, 8.63, 27.85], [-8.0, 13.55, 41.2], [-6.45, 10.98, 40.39], [-6.45, 3.26, 38.49], [-4.89, 10.98, 37.59], [-8.0, 13.55, 35.75], [-6.44, 10.98, 34.82], [-6.45, 3.26, 33.01], [-4.9, 10.84, 31.96], [-8.08, 13.5, 30.07], [-6.56, 10.97, 29.03], [-8.0, 8.4, 41.2], [-6.45, 5.83, 40.39], [-6.45, 8.4, 38.49], [-4.89, 5.83, 37.59], [-8.0, 8.41, 35.75], [-6.44, 5.83, 34.82], [-6.46, 8.39, 32.96], [-4.91, 5.88, 32.0], [-8.01, 8.35, 30.28], [-6.34, 5.47, 29.28], [-11.11, 8.4, 41.2], [-9.56, 5.83, 40.39], [-9.55, 8.4, 38.49], [-8.0, 5.83, 37.59], [-11.11, 8.41, 35.75], [-9.55, 5.83, 34.82], [-9.55, 8.41, 32.98], [-8.0, 5.8, 32.01], [-11.17, 8.31, 30.18], [-9.45, 5.73, 29.04], [-11.11, 13.55, 41.2], [-9.56, 10.98, 40.39], [-9.55, 13.55, 38.49], [-8.0, 10.98, 37.59], [-11.11, 13.55, 35.75], [-9.55, 10.98, 34.82], [-9.57, 13.54, 32.97], [-7.98, 11.0, 31.96], [-11.11, 13.49, 30.16], [-9.6, 10.83, 29.3], [-1.78, 3.26, 41.2], [-0.23, 0.68, 40.39], [-0.23, 3.26, 38.49], [-11.11, 5.83, 37.59], [-1.78, 3.26, 35.75], [-0.22, 0.69, 34.82], [-0.24, 3.22, 32.96], [-11.07, 5.8, 31.95], [-1.92, 3.2, 29.88], [-0.24, 0.58, 29.27], [-1.78, 8.4, 41.2], [-0.23, 5.83, 40.39], [-0.23, 8.4, 38.49], [-11.11, 10.98, 37.59], [-1.78, 8.41, 35.75], [-0.22, 5.83, 34.82], [-0.23, 8.4, 32.96], [-11.12, 10.96, 32.02], [-1.81, 8.3, 30.3], [-0.18, 5.58, 29.14], [-4.89, 3.26, 41.2], [-3.34, 10.98, 40.39], [-3.34, 3.26, 38.49], [-1.78, 10.98, 37.59], [-4.89, 3.26, 35.75], [-3.33, 10.98, 34.82], [-3.36, 3.23, 32.96], [-1.8, 10.99, 31.99], [-4.98, 3.1, 30.4], [-3.28, 10.68, 29.22], [-4.89, 8.4, 41.2], [-3.34, 5.83, 40.39], [-3.34, 8.4, 38.49], [-1.78, 5.83, 37.59], [-4.89, 8.41, 35.75], [-3.33, 5.83, 34.82], [-3.33, 8.39, 32.98], [-1.76, 5.74, 31.97], [-5.02, 8.33, 29.55], [-3.39, 5.79, 29.31]], "largest_force_eV_per_A": 0.028}, "run_times": ["structure search with the learned potential PET-MAD and D3 (280 atoms): 882 s on 16 vCPUs (AMD EPYC).", "r²SCAN+rVV10 potentials and edges of a bulk crystal in our DFT code (8 atoms): 5 s on 16 vCPUs (AMD EPYC).", "HSE06 band edges of a bulk crystal in our DFT code (8 atoms): 9 s on 16 vCPUs (AMD EPYC).", "r²SCAN+rVV10 relaxation of a slab in our DFT code, 5 runs (80 to 280 atoms): 76 to 1,459 s each on 16 vCPUs (AMD EPYC, Intel Xeon).", "r²SCAN+rVV10 single point of a slab in our DFT code, 4 runs (200 to 280 atoms): 229 to 550 s each on 60 vCPUs (AMD EPYC, Intel Xeon).", "r²SCAN+rVV10 single point of a slab in our DFT code (80 atoms): 122 s on 16 vCPUs (Intel Xeon)."]}